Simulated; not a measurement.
{"property": "local vibrational modes of a defect", "host": "4H-SiC", "formula": "SiC", "defect": "an interstitial H paired with an interstitial H", "symbol": "H_i–H_i", "charge": "0", "space_group_of_the_host": "P6_3mc", "series": ["Local modes of an interstitial H paired with another defect, in 4H-SiC", "Local modes of H_i–H_i in 4H-SiC, by charge", "Local modes of H_i–H_i(0) across hosts"], "method": "Every value is calculated by DFT, and not measured, in the plane-wave PAW program VASP 6.6.1, and is in the meta-GGA r²SCAN unless it's under another method's name. The cell has 96 sites, on the lattice of r²SCAN in our DFT code, with one mean-value k-point, a cutoff of 500 eV and the PAW files C_GW_new, H_GW and Si. Each run began with a rough one in PBEsol. The form and spin that it starts from were the lowest at this charge in HSE06, in a search of many sites, shapes and spins in our DFT code, on an earlier build, in which this charge is stable for some Fermi levels. That leaves out states whose carrier spreads into the host's bands. Such a search misses a lower form in about 4% of cases. r²SCAN relaxed that start, and moved each light atom (H#2 and H#1) by ±0.02 Å along three axes. The other force constants began as the perfect supercell's in r²SCAN, with guessed springs for new bonds. Those that a local mode needs were then calculated, by further moves along it, until at least 95% of it lay along calculated moves. That analysis is by our own code. To compare methods, the screened hybrid HSE06 and the GGAs PBEsol and RPBE were each set to relax the defect in that cell, and to move it there along the highest of those modes, up to three (only the highest of a degenerate set), allowing for a small change in their shape. All keep that one lattice. Each method's own would change its values. A stretch's anharmonic levels solve Schrödinger's equation on r²SCAN's curve along that mode alone. That leaves out its coupling to bends, rotation and the neighbours' own motion, which matters most for H between two atoms or in a strong hydrogen bond. There is no dispersion term, spin–orbit coupling, temperature or zero-point expansion of the lattice.", "lab_check": "For modes of H, r²SCAN passed a check against 43 measured lines, mostly stretches, in Si, Ge, III–V and II–VI compounds and oxides. Taking the anharmonic fundamental where one is given, it was 3.3% off on average and 12% at worst, and its changes between defects in one host were 15% off, with the right sign in all 61 that were over 3%. Ten of those stretches have only a harmonic value, which was 5% too high on average. With the same anharmonic shifts, HSE06 was about 4% off (mostly too high), PBEsol 6% (mostly too low) and RPBE 3%. Over both H and heavier atoms, 45 isotope shifts were 4.6% off. Most of the measured lines were read in abstracts, reviews and tables, and no mode in a gap of the host's bands was among them.", "known_error": "In 95 defects in oxides, nitrides and other crystals with wide gaps, a cell of about twice this size changed local modes by 0.5% on average and 2.6% at most, but for one that relaxed otherwise. A 2×2×2 k-mesh changed those of about 120 defects by 0.2% on average and 3% at most. Harder PAW files at 950 eV changed 115 defects' modes by 0.5% on average and 7% at most. Moving every atom changed three defects' by at most 0.2%. A mode near a band's edge can count as local in one cell and not in another, and one can be missed if it's weakly localised, above all in a gap, or if it lies mostly on a displaced neighbour. Under 1,000 cm⁻¹ HSE06's values, which come from its forces, are now and then rough. ", "definitions": "A local mode here lies outside the perfect crystal's phonon bands (over 1% above their top, or in a gap and 2.5% clear of them), and has at least 30% of its kinetic energy on the light atoms and their neighbours. The defect's other atoms may have modes of their own, which are given apart, and only where they were calculated and lie over 2% above the bands. The point group is that of the atoms within about 3 Å of the defect, to 0.05 Å. Modes that it makes degenerate are given as one, at their mean, since the cell's shape and its k-points can split them, and can lower the point group too. Wavenumbers are harmonic unless they're called anharmonic, and are for each element's commonest isotope. Whether a mode shows in infrared absorption or Raman scattering isn't calculated. A light atom's force constants and own wavenumbers are with every other atom held, along its three principal axes, and aren't lines of a spectrum. Its quartiles are those of the wavenumbers among which its kinetic energy along that axis is shared once all atoms move. Inside the host's bands these are rough, since they rest mostly on the perfect crystal's force constants, and are no sharp lines. A small v is a vacancy.", "structure_in_r²SCAN": {"shape": "One H lies between the sites, with 1 H at 0.75 Å, 3 C at 1.96 to 1.98 Å and 6 Si at 2.12 to 2.30 Å. One H lies between the sites, with 1 H at 0.75 Å, 3 Si at 1.85 Å and 3 C at 2.06 to 2.07 Å. Those two atoms are 0.75 Å apart.", "point_group": "C3v", "atoms_Å": {"H#1": "0.000 0.000 0.000", "H#2": "-0.005 0.015 -0.747"}, "largest_force_left_eV/Å": 0.008}, "electrons_in_r²SCAN": {"net_spin_μB": 0, "least_gap_within_one_spin_at_the_k_point_eV": 3.12, "energies_of_other_net_spins_above_it_unrelaxed_eV": {"2 μB": 3.09}}, "top_of_the_host's_phonon_bands_in_r²SCAN": "956 cm⁻¹, from the force constants of a perfect cell of 160 sites. Those lack the long-range field of the longest longitudinal optical waves, which may lie higher, or in a gap. Without that field a gap among the optical bands can also close, and a mode in it then isn't listed.", "local_modes": [{"r²SCAN_wavenumber_cm⁻¹": 4079, "degeneracy": 1, "lies": "327% above the host's phonon bands", "motion": "It mainly stretches H#2–H#1.", "shares_of_its_kinetic_energy": {"H#1": 0.52, "H#2": 0.48}, "moves_for_a_longest_of_1": {"H#1": "0.01 -0.02 1.00", "H#2": "-0.01 0.02 -0.97"}, "changes_of_bonds_with_those_moves": {"H#1–H#2": 1.97}, "direction_of_H#1's_move": "1° from the c axis", "isotopes_in_r²SCAN": [{"change": "D in place of H at H#2 and H#1", "wavenumber_cm⁻¹": 2886, "shift_cm⁻¹": -1193.4, "ratio_of_H's_to_D's": 1.414}], "anharmonic_in_r²SCAN": {"fundamental_cm⁻¹": 3807, "change_from_the_harmonic_%": -6.7, "first_overtone_cm⁻¹": 7339, "fundamental_with_D_cm⁻¹": 2751, "ratio_of_H's_to_D's": 1.384, "change_in_H#2–H#1_in_Å_and_energy_in_eV": ["-0.326 4.295", "-0.163 0.622", "0.000 0.000", "0.163 0.290", "0.326 0.850", "0.489 1.445", "0.652 1.998"]}, "by_method_cm⁻¹": {"r²SCAN": 4079, "HSE06": 4123, "PBEsol": 3769, "RPBE": 3938}, "methods'_range_as_%_of_their_mean": 8.9}, {"r²SCAN_wavenumber_cm⁻¹": 1278, "degeneracy": 2, "split_in_this_cell_into_cm⁻¹": [1286, 1270], "lies": "34% above the host's phonon bands", "motion": "The H₂ molecule mainly rattles as a whole.", "shares_of_its_kinetic_energy": {"H#2": 0.82, "H#1": 0.12}, "isotopes_in_r²SCAN": [{"change": "D in place of H at H#2 and H#1", "no_value": "It then mixes with other modes, or no longer counts as local."}], "by_method_cm⁻¹": {"r²SCAN": 1286, "HSE06": 1321, "PBEsol": 1294, "RPBE": 1297}, "methods'_range_as_%_of_their_mean": 2.7}, {"r²SCAN_wavenumber_cm⁻¹": 1015, "degeneracy": 1, "lies": "6% above the host's phonon bands", "motion": "The H₂ molecule mainly rattles as a whole.", "shares_of_its_kinetic_energy": {"H#2": 0.36, "H#1": 0.34}, "moves_for_a_longest_of_1": {"H#1": "0.01 -0.03 -0.97", "H#2": "0.00 0.00 -1.00"}, "direction_of_H#2's_move": "0° from the c axis", "isotopes_in_r²SCAN": [{"change": "D in place of H at H#2 and H#1", "no_value": "It then mixes with other modes, or no longer counts as local."}], "by_method_cm⁻¹": {"r²SCAN": 1015, "HSE06": 1015, "PBEsol": 978, "RPBE": 995}, "methods'_range_as_%_of_their_mean": 3.7}], "light_atoms_in_r²SCAN": [{"atom": "H#2", "neighbours_Å": {"H#1": 0.747}, "principal_axes": [{"axis": "0.01 -0.02 1.00", "force_constant_eV/Å²": 31.6, "own_wavenumber_cm⁻¹": 2918}, {"axis": "0.97 -0.24 -0.01", "force_constant_eV/Å²": 5.31, "own_wavenumber_cm⁻¹": 1197}, {"axis": "0.24 0.97 0.02", "force_constant_eV/Å²": 5.13, "own_wavenumber_cm⁻¹": 1176}], "harmonic_zero_point_energy_saved_by_D_meV": 85}, {"atom": "H#1", "neighbours_Å": {"H#2": 0.747}, "principal_axes": [{"axis": "0.01 -0.02 1.00", "force_constant_eV/Å²": 33.4, "own_wavenumber_cm⁻¹": 3003}, {"axis": "0.93 -0.36 -0.01", "force_constant_eV/Å²": 1.89, "own_wavenumber_cm⁻¹": 714}, {"axis": "0.36 0.93 0.01", "force_constant_eV/Å²": 1.83, "own_wavenumber_cm⁻¹": 702}], "harmonic_zero_point_energy_saved_by_D_meV": 69}], "bonds_by_method_Å": {"H#1–H#2": {"r²SCAN": 0.747, "HSE06": 0.75, "PBEsol": 0.779, "RPBE": 0.759}}, "host_crystal": {"primitive_cell_Å": ["3.0779 0.0000 0.0000", "-1.5390 2.6655 0.0000", "0.0000 0.0000 10.0772"], "supercell_matrices": {"96 sites": [[4, 2, 0], [-2, 2, 0], [1, 2, 1]]}}, "run_times": ["r²SCAN relaxation, force constants and local modes, in VASP, in the small cell (98 atoms): 2,161 s on 16 vCPUs (AMD EPYC).", "HSE06 relaxation and displacements, in VASP, in the small cell (98 atoms): 1,169 s on 32 vCPUs (AMD EPYC).", "PBEsol relaxation and displacements, in VASP, in the small cell (98 atoms): 234 s on 16 vCPUs (AMD EPYC).", "RPBE relaxation and displacements, in VASP, in the small cell (98 atoms): 295 s on 16 vCPUs (AMD EPYC).", "r²SCAN single point at another spin, in VASP, in the small cell (98 atoms): 90 s on 16 vCPUs (AMD EPYC)."]}